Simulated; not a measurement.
{"series": "Adsorption of the chlorosilanes on hydroxylated α-Al₂O₃(1-102), with 4.1 terminal OH and 4.1 bridging OH per nm²", "what_changes": "the number of Cl", "about": "These values are gathered from the members' own records, and the series may have further members that aren't given here. A pair of members is compared in the methods that have both. The methods disagree on it if two put it in opposite orders, each by more than any stated margin, and it's otherwise too close to tell if one is within that margin. Signs are counted likewise. A percentage is null where the mean size is within the margin. Agreement between methods doesn't show that they're right.", "quantities": [{"quantity": "adsorption energy, in eV", "methods_and_checks": ["Plane-wave PAW DFT, with one adsorbate in a periodic slab's cell. A learned potential proposed the poses, r²SCAN+rVV10 relaxed the best, and the other functionals took its lowest structure, which they relaxed again on metals and left as it was elsewhere, so another form may be lower in them. Each value is for the lowest structure found in which the adsorbate stays whole, counted from the clean slab and the free adsorbate, and is negative for binding. A member that reacted in every start, or in effect in its lowest structure, is missing. Reactions weren't searched for and no barrier was calculated, so a member with no remark on a lower product may be only metastable too. Members can also differ in their cell, as each one's coverage shows, and unlike surfaces in their slab's thickness and in how fully they're ended."], "members": [{"member": "SiH4", "note": "0.8 per nm²; H partly bonded to the surface's Al at 1.87 Å; counted from a metastable form of the clean slab; its class is unchecked against measurements", "r²SCAN+rVV10": -0.54, "rev-vdW-DF2": -0.43, "RPBE-D3": -0.46, "HSE06-D3": -0.6, "ωB97M-V": -0.57}, {"member": "SiH2Cl2", "note": "0.8 per nm²; Si bonded to the surface's O at 1.69 Å, hydrogen-bonded; counted from a metastable form of the clean slab; the search also met a lower product of a reaction, at -1.84 eV in r²SCAN+rVV10; its class is unchecked against measurements", "r²SCAN+rVV10": -1.63, "rev-vdW-DF2": -1.33, "RPBE-D3": -1.21, "HSE06-D3": -1.77, "ωB97M-V": -1.72}, {"member": "SiCl4", "note": "0.8 per nm²; Si bonded to the surface's O at 1.66 Å, hydrogen-bonded; counted from a metastable form of the clean slab; the search also met a lower product of a reaction, at -1.88 eV in r²SCAN+rVV10; its class is unchecked against measurements", "r²SCAN+rVV10": -1.21, "rev-vdW-DF2": -0.98, "RPBE-D3": -0.83, "HSE06-D3": -1.35, "ωB97M-V": -1.28}], "agreement": {"margin": 0.05, "all methods": {"on_each_member's_sign": {"agree": 3, "disagree": 0}, "on_each_pair's_order": {"agree": 3, "disagree": 0}}, "rev-vdW-DF2 against r²SCAN+rVV10": {"on_each_member's_sign": {"agree": 3, "disagree": 0}, "on_each_pair's_order": {"agree": 3, "disagree": 0}, "mean_difference": 0.213, "mean_absolute_difference_as_percent_of_the_mean_size": 18.9, "mean_absolute_difference_in_changes_between_members_as_percent_of_their_mean_size": 17.4}, "RPBE-D3 against r²SCAN+rVV10": {"on_each_member's_sign": {"agree": 3, "disagree": 0}, "on_each_pair's_order": {"agree": 3, "disagree": 0}, "mean_difference": 0.293, "mean_absolute_difference_as_percent_of_the_mean_size": 26.0, "mean_absolute_difference_in_changes_between_members_as_percent_of_their_mean_size": 31.2}, "HSE06-D3 against r²SCAN+rVV10": {"on_each_member's_sign": {"agree": 3, "disagree": 0}, "on_each_pair's_order": {"agree": 3, "disagree": 0}, "mean_difference": -0.113, "mean_absolute_difference_as_percent_of_the_mean_size": 10.1, "mean_absolute_difference_in_changes_between_members_as_percent_of_their_mean_size": 7.3}, "ωB97M-V against r²SCAN+rVV10": {"on_each_member's_sign": {"agree": 3, "disagree": 0}, "on_each_pair's_order": {"agree": 3, "disagree": 0}, "mean_difference": -0.0633, "mean_absolute_difference_as_percent_of_the_mean_size": 5.6, "mean_absolute_difference_in_changes_between_members_as_percent_of_their_mean_size": 5.5}}}]}